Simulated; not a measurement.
{"material": "I4/mcm Co₂B(101) on Pmna PdP₂O₆(210)", "family": "metals on semiconductors and insulators", "design": {"substrate": "PdP2O6", "film": "Co2B", "fit": 1}, "method": "One abrupt interface between two stoichiometric slabs in vacuum, at 0 K, with the film strained to the substrate. Indices are on the axes of each space group's standard setting. Each crystal was relaxed beforehand in r²SCAN+rVV10 in VASP. The learned potential PET-MAD ranked its faces and endings, and with D3 chose the arrangement, and but for magnetic metals and some other magnets set the film's thinning and inner displacements and each slab's far face, which DFT holds as they are. r²SCAN+rVV10 in our DFT code (PAW, 480 eV, dipole correction) relaxed up to 6 Å on each side of the interface, and the same atoms of each slab alone, for up to three pairs of endings. The values are those of the pair with the highest work of separation less the cost of its two cuts, which is the potential's less what the bare slabs gain in DFT. Band edges are those of the unstrained bulk crystals in HSE06, plus any spin–orbit shift from r²SCAN in VASP, lined up by the atoms' potentials in each slab's middle, and followed to the interface along any field there.", "check_against_measurements": {"summary": "The barriers were compared with published measurements on 249 pairs, whatever face was measured and with a pair's two barriers related by its measured gap, and were 0.45 eV off for electrons and 0.53 for holes (root mean square), with the largest misses on wide gaps. Their differences between two substrates under one metal beat predicting none, though for electrons only narrowly without the gaps of over 5 eV, but those between two metals on one substrate didn't: they were 0.44 eV off against 0.38, though 70% of those measured at 0.2 eV or more had the right sign. The works were compared with those of 62 pairs, mostly from liquid drops on ceramics or glass and then raised by 28% (the median by which the solid metals' calculated surface energies exceed their liquids' measured surface tensions), and were 0.76 J/m² too high on average, most of all on nitrides, SiC and diamond, and their differences were worse than predicting none (1.04 against 0.54 J/m²). The dipole is unchecked. Where two metals' barriers were calculated to differ by 0.65 eV or more, the measured difference was typically a third of that, so a ranking of metals is the calculation's, and may not hold in real contacts. The 25 electron barriers that were calculated at 0.6 eV or less, with 1.5 eV or more for holes, were 0.5 eV too low on average. About a fifth of the library was added after this comparison: most of its magnets, ordered alloys and semimetals, every crystal of over 24 atoms, and those with Pr, Nd or a noble gas. Eleven electron barriers with those metals, seven of them Cr's, were then 0.77 eV off, or 0.43 without Cr on BN, which was 2.2 eV too low. Three more were stopped unfinished.", "properties": {"electron barrier": {"bar": "missed, with an error in a change of substrate of 0.63 eV, against a bar of 0.40 and 1.31 for predicting no change", "least_change_taken_as_resolved": "0.65 eV"}, "hole barrier": {"bar": "missed, with an error in a change of substrate of 0.80 eV, against a bar of 0.40 and 1.71 for predicting no change", "least_change_taken_as_resolved": "0.8 eV"}}, "failed": {"a barrier's change between two metals on one substrate": "an error of 0.44 eV, against a bar of 0.40 and 0.38 for predicting no change", "work of separation": "an error in a change of 1.04 J/m², against a bar of 0.45 and 0.54 for predicting no change"}}, "known_limit": "Against measurements of liquid metals on crystals with a gap, this method's works of separation did worse than predicting no change. They are those of ideal, clean faces, and can be many times the measured ones, above all on diamond, SiC and nitrides.", "warnings": ["Nothing tests how far the two crystals would react in time, or whether this interface could be grown. Other faces, endings or oxygen contents can give very different values."], "caution": "Some of these results are doubtful; see the notes after them.", "substrate": {"formula": "PdP2O6", "space_group": "Pmna", "lattice_lengths_A": [12.543, 4.456, 4.148], "face": "(210)", "cells_in_the_ending": 1, "outer_planes_before_relaxing": "O₂, P₂O₂ at 1.3 Å, Pd₂O₄ at 1.9 Å, P₂O₂ at 2.4 Å", "on_the_relaxed_bare_face": "each element's outermost atom lies at a depth of 0.0 Å for O, 1.3 Å for P and 1.9 Å for Pd", "hse06_gap_eV": 3.95, "r2scan_rvv10_gap_without_spin_orbit_coupling_eV": 2.23, "spin_orbit_coupling_included": true, "bare_ionisation_energy_eV": 9.08, "bare_electron_affinity_eV": 5.13}, "film": {"formula": "Co2B", "space_group": "I4/mcm", "lattice_lengths_A": [4.914, 4.914, 4.244], "face": "(101)", "cells_in_the_ending": 1, "outer_planes_before_relaxing": "CoB, Co at 0.5 Å, CoB at 1.7 Å, Co at 2.1 Å", "on_the_relaxed_bare_face": "each element's outermost atom lies at a depth of 0.0 Å for Co and 0.3 Å for B", "note": "The lattice lengths are the unstrained crystal's, and the bare levels the strained film's.", "bare_work_function_eV": 4.52}, "fit": "4 cells of Co₂B(101) on 1 of PdP₂O₆(210), with [1-1-1] along [001], in 63.8 Å² and 174 atoms; the film is strained by +2.2% and −2.1% in the plane and +0.0% along its normal", "values": {"electron_barrier_eV": 3.06, "hole_barrier_eV": 0.9, "work_of_separation_J_per_m2": 1.96, "shortest_distance_across_A": 1.46, "interface_dipole_eV": -3.67}, "standard_errors": {"electron_barrier_eV": 0.2, "hole_barrier_eV": 0.2, "interface_dipole_eV": 0.2}, "definitions": {"electron_barrier_eV": "The substrate's conduction edge less the Fermi level.", "hole_barrier_eV": "The Fermi level less the substrate's valence edge.", "work_of_separation_J_per_m2": "The energy to part the interface into two relaxed slabs, with the film still strained.", "shortest_distance_across_A": "The shortest distance between an atom of the substrate and one of the film.", "interface_dipole_eV": "How far joining raises the film's levels against the substrate's, from where a common vacuum level puts them.", "standard_errors": "Rough allowances for tied endings, a field in a slab, charge in r²SCAN's bands or a semimetal's gap on the k-mesh. They aren't statistical, and leave out the method's own error."}, "search": ["the learned potential PET-MAD, with D3's dispersion, relaxed 32 placings, and has a work of separation of 1.84 J/m² for this one", "PdP₂O₆ ends, before relaxing and in one cell of its face, in O₂, P₂O₂ at 1.3 Å, Pd₂O₄ at 1.9 Å, P₂O₂ at 2.4 Å", "Co₂B ends, before relaxing and in one cell of its face, in CoB, Co at 0.5 Å, CoB at 1.7 Å, Co at 2.1 Å", "the potential has no spin, and was given Ni in place of Co", "in the search, ferromagnetic Co₂B kept its bulk's structure throughout"], "other_endings": [], "bonding": "shortest distance across 1.46 Å (B–O, the film's atom first); contacts within 1.17 times their covalent radii and 0.7 Å of both atoms' shortest: B–O 3.1 per nm² at 1.46–1.50 Å, Co–O 4.7 per nm² at 2.03–2.16 Å, B–Pd 3.1 per nm² at 2.05–2.09 Å, Co–Pd 9.4 per nm² at 2.54–2.73 Å", "structure": {"cell_A": [[4.148, 0.0, 0.0], [0.0, 15.387, 0.0], [0.0, 0.0, 43.2]], "symbols": "O O O O P P O O Pd Pd O O P P O O O O O O O O P P O O Pd Pd O O P P O O O O O O O O P P O O Pd Pd O O P P O O O O O O O O P P O O Pd Pd O O P P O O O O O O O O P P O O Pd Pd O O P P O O O O Co B Co Co B Co Co B Co Co B Co Co B Co Co B Co Co B Co Co B Co Co B Co Co B Co Co B Co Co B Co Co B Co Co B Co Co B Co Co B Co Co B Co Co B Co Co B Co Co B Co Co B Co Co B Co Co B Co Co B Co Co B Co Co B Co Co B Co Co B Co", "substrate_atoms": 90, "positions_from_the_learned_potential_A": [[3.64, 0.17, 6.98], [2.58, 7.86, 6.98], [1.21, 1.7, 8.15], [0.87, 9.4, 8.16], [0.17, 0.47, 8.23], [1.91, 8.16, 8.24], [0.95, 14.75, 8.95], [1.13, 7.06, 8.96], [0.11, 12.96, 8.84], [1.98, 5.27, 8.83], [3.36, 11.15, 8.77], [2.87, 3.46, 8.75], [4.01, 9.88, 9.28], [2.22, 2.19, 9.27], [2.92, 8.75, 9.38], [3.31, 1.06, 9.38], [3.36, 13.36, 10.61], [2.87, 5.66, 10.61], [0.62, 9.95, 10.57], [1.46, 2.27, 10.57], [1.03, 14.58, 11.88], [1.04, 6.88, 11.88], [0.0, 13.37, 11.89], [2.07, 5.68, 11.89], [0.77, 12.16, 12.31], [1.3, 4.47, 12.31], [4.11, 10.34, 12.41], [2.12, 2.65, 12.41], [3.38, 8.48, 12.59], [2.84, 0.79, 12.59], [0.0, 7.28, 13.02], [2.07, 14.97, 13.02], [3.11, 6.07, 13.03], [3.11, 13.76, 13.03], [3.38, 10.8, 14.24], [2.84, 3.11, 14.24], [0.77, 7.27, 14.3], [1.31, 14.96, 14.3], [1.04, 12.0, 15.51], [1.04, 4.3, 15.51], [0.0, 10.79, 15.52], [2.07, 3.1, 15.52], [0.77, 9.58, 15.95], [1.31, 1.89, 15.95], [0.0, 7.74, 16.09], [2.07, 0.05, 16.09], [3.38, 5.9, 16.22], [2.84, 13.6, 16.22], [0.0, 4.7, 16.65], [2.07, 12.39, 16.65], [3.11, 3.49, 16.66], [3.11, 11.18, 16.66], [3.38, 8.22, 17.87], [2.84, 0.53, 17.87], [0.77, 4.69, 17.94], [1.31, 12.38, 17.94], [1.04, 9.42, 19.15], [1.04, 1.72, 19.15], [0.0, 8.21, 19.15], [2.07, 0.52, 19.15], [0.77, 6.99, 19.56], [1.3, 14.69, 19.58], [0.06, 5.12, 19.72], [1.92, 12.79, 19.79], [3.4, 3.3, 19.84], [2.78, 11.01, 19.88], [0.03, 2.11, 20.36], [2.03, 9.79, 20.38], [3.12, 0.88, 20.29], [3.11, 8.59, 20.3], [3.6, 5.55, 21.57], [2.21, 13.02, 21.81], [0.73, 2.12, 21.64], [1.34, 9.79, 21.67], [1.3, 6.9, 22.63], [0.54, 14.71, 22.65], [0.3, 5.6, 22.79], [1.53, 13.46, 23.05], [1.06, 4.49, 23.37], [0.86, 12.54, 24.01], [1.62, 2.89, 24.78], [3.6, 10.54, 24.79], [2.95, 1.23, 23.39], [3.1, 8.61, 23.53], [3.66, 15.37, 23.65], [2.37, 7.35, 23.69], [2.65, 14.18, 23.97], [3.37, 6.13, 23.91], [0.38, 15.36, 24.97], [1.49, 7.32, 25.01], [3.38, 11.04, 36.22], [3.36, 8.98, 35.96], [1.27, 9.47, 35.7], [0.19, 7.67, 34.62], [2.25, 8.16, 34.35], [3.27, 9.95, 34.09], [1.17, 9.4, 33.01], [2.18, 11.18, 32.75], [3.21, 7.83, 32.49], [3.16, 9.87, 31.41], [1.07, 10.36, 31.14], [1.05, 8.31, 30.88], [3.1, 7.75, 29.8], [4.11, 9.54, 29.54], [2.03, 10.03, 29.28], [0.94, 8.23, 28.2], [3.01, 8.72, 27.93], [4.02, 10.51, 27.67], [1.92, 9.96, 26.59], [1.9, 7.9, 26.33], [3.96, 8.39, 26.07], [0.27, 14.89, 36.22], [0.25, 12.83, 35.96], [2.31, 13.32, 35.7], [1.23, 11.51, 34.62], [3.29, 12.01, 34.35], [0.16, 13.8, 34.09], [2.2, 13.24, 33.01], [3.22, 15.03, 32.75], [0.1, 11.68, 32.49], [0.05, 13.72, 31.41], [2.11, 14.21, 31.14], [2.09, 12.15, 30.88], [4.14, 11.6, 29.8], [1.0, 13.39, 29.54], [3.07, 13.88, 29.28], [1.98, 12.07, 28.2], [4.04, 12.57, 27.93], [0.91, 14.36, 27.67], [2.96, 13.8, 26.59], [2.94, 11.74, 26.33], [0.85, 12.24, 26.07], [1.31, 3.35, 36.22], [1.29, 1.29, 35.96], [3.35, 1.78, 35.7], [2.26, 15.36, 34.62], [0.18, 0.47, 34.35], [1.19, 2.26, 34.09], [3.24, 1.7, 33.01], [0.11, 3.49, 32.75], [1.13, 0.14, 32.49], [1.09, 2.18, 31.41], [3.15, 2.67, 31.14], [3.13, 0.61, 30.88], [1.03, 0.06, 29.8], [2.04, 1.85, 29.54], [4.1, 2.34, 29.28], [3.02, 0.53, 28.2], [0.93, 1.03, 27.93], [1.95, 2.82, 27.67], [4.0, 2.26, 26.59], [3.97, 0.2, 26.33], [1.89, 0.7, 26.07], [2.35, 7.19, 36.22], [2.32, 5.13, 35.96], [0.24, 5.63, 35.7], [3.3, 3.82, 34.62], [1.22, 4.31, 34.35], [2.23, 6.1, 34.09], [0.13, 5.55, 33.01], [1.14, 7.34, 32.75], [2.17, 3.98, 32.49], [2.12, 6.02, 31.41], [0.04, 6.52, 31.14], [0.01, 4.46, 30.88], [2.06, 3.91, 29.8], [3.08, 5.69, 29.54], [0.99, 6.19, 29.28], [4.06, 4.38, 28.2], [1.97, 4.87, 27.93], [2.98, 6.66, 27.67], [0.89, 6.11, 26.59], [0.86, 4.05, 26.33], [2.92, 4.54, 26.07]], "relaxed_positions_A": [[3.64, 0.17, 6.98], [2.58, 7.86, 6.98], [1.21, 1.7, 8.15], [0.87, 9.4, 8.16], [0.17, 0.47, 8.23], [1.91, 8.16, 8.24], [0.95, 14.75, 8.95], [1.13, 7.06, 8.96], [0.11, 12.96, 8.84], [1.98, 5.27, 8.83], [3.36, 11.15, 8.77], [2.87, 3.46, 8.75], [4.01, 9.88, 9.28], [2.22, 2.19, 9.27], [2.92, 8.75, 9.38], [3.31, 1.06, 9.38], [3.36, 13.36, 10.61], [2.87, 5.66, 10.61], [0.62, 9.95, 10.57], [1.46, 2.27, 10.57], [1.03, 14.58, 11.88], [1.04, 6.88, 11.88], [0.0, 13.37, 11.89], [2.07, 5.68, 11.89], [0.77, 12.16, 12.31], [1.3, 4.47, 12.31], [4.11, 10.34, 12.41], [2.12, 2.65, 12.41], [3.38, 8.48, 12.59], [2.84, 0.79, 12.59], [0.0, 7.28, 13.02], [2.07, 14.97, 13.02], [3.11, 6.07, 13.03], [3.11, 13.76, 13.03], [3.38, 10.8, 14.24], [2.84, 3.11, 14.24], [0.77, 7.27, 14.3], [1.31, 14.96, 14.3], [1.04, 12.0, 15.51], [1.04, 4.3, 15.51], [0.0, 10.79, 15.52], [2.07, 3.1, 15.52], [0.77, 9.58, 15.95], [1.31, 1.89, 15.95], [0.0, 7.74, 16.09], [2.07, 0.05, 16.09], [3.38, 5.9, 16.22], [2.84, 13.6, 16.22], [0.0, 4.7, 16.65], [2.07, 12.39, 16.65], [3.11, 3.49, 16.66], [3.11, 11.18, 16.66], [3.38, 8.22, 17.87], [2.84, 0.53, 17.87], [0.77, 4.69, 17.94], [1.31, 12.38, 17.94], [1.04, 9.42, 19.15], [1.04, 1.72, 19.15], [0.0, 8.21, 19.15], [2.07, 0.52, 19.15], [0.76, 6.98, 19.57], [1.3, 14.68, 19.58], [0.03, 5.12, 19.72], [1.95, 12.8, 19.77], [3.4, 3.31, 19.85], [2.79, 11.01, 19.88], [0.03, 2.11, 20.36], [2.04, 9.79, 20.37], [3.12, 0.88, 20.3], [3.11, 8.58, 20.3], [3.53, 5.56, 21.58], [2.3, 13.08, 21.75], [0.74, 2.11, 21.64], [1.37, 9.79, 21.68], [1.21, 6.88, 22.7], [0.57, 14.74, 22.56], [0.21, 5.57, 22.8], [1.58, 13.52, 22.96], [0.96, 4.45, 23.38], [0.9, 12.56, 23.89], [1.78, 2.89, 24.78], [3.24, 10.67, 24.64], [2.98, 1.26, 23.34], [3.06, 8.55, 23.6], [3.7, 15.4, 23.58], [2.28, 7.3, 23.74], [2.68, 14.21, 23.92], [3.27, 6.07, 23.96], [0.43, 15.37, 24.88], [1.42, 7.33, 25.08], [3.39, 11.0, 36.2], [3.37, 8.94, 35.94], [1.29, 9.43, 35.68], [0.2, 7.63, 34.6], [2.26, 8.12, 34.34], [3.28, 9.91, 34.07], [1.18, 9.35, 32.99], [2.19, 11.14, 32.73], [3.22, 7.79, 32.47], [3.17, 9.83, 31.39], [1.09, 10.32, 31.13], [1.06, 8.26, 30.86], [3.11, 7.73, 29.81], [4.12, 9.52, 29.52], [2.03, 10.02, 29.27], [0.94, 8.2, 28.12], [3.01, 8.72, 27.92], [4.03, 10.5, 27.66], [1.91, 9.96, 26.67], [1.99, 7.89, 26.35], [3.9, 8.64, 26.02], [0.28, 14.84, 36.2], [0.26, 12.79, 35.94], [2.32, 13.28, 35.68], [1.24, 11.47, 34.6], [3.3, 11.97, 34.34], [0.17, 13.75, 34.07], [2.22, 13.2, 32.99], [3.23, 14.99, 32.73], [0.11, 11.64, 32.47], [0.06, 13.68, 31.39], [2.12, 14.17, 31.13], [2.1, 12.11, 30.86], [4.14, 11.59, 29.78], [1.04, 13.37, 29.55], [3.09, 13.84, 29.27], [1.93, 12.07, 28.13], [4.0, 12.55, 27.78], [0.88, 14.34, 27.66], [2.89, 13.82, 26.6], [2.99, 11.77, 26.35], [0.89, 12.14, 25.88], [1.32, 3.3, 36.2], [1.3, 1.25, 35.94], [3.36, 1.74, 35.68], [2.28, 15.32, 34.6], [0.19, 0.43, 34.34], [1.2, 2.21, 34.07], [3.25, 1.66, 32.99], [0.12, 3.45, 32.73], [1.14, 0.1, 32.47], [1.1, 2.14, 31.39], [3.16, 2.63, 31.13], [3.14, 0.57, 30.86], [1.03, 0.03, 29.8], [2.06, 1.82, 29.51], [4.13, 2.31, 29.29], [3.04, 0.49, 28.2], [0.93, 1.02, 27.95], [1.96, 2.82, 27.62], [3.98, 2.29, 26.6], [4.0, 0.15, 26.21], [1.92, 0.8, 26.22], [2.36, 7.15, 36.2], [2.33, 5.09, 35.94], [0.25, 5.59, 35.68], [3.31, 3.78, 34.6], [1.23, 4.27, 34.34], [2.24, 6.06, 34.07], [0.14, 5.51, 32.99], [1.16, 7.3, 32.73], [2.18, 3.94, 32.47], [2.13, 5.98, 31.39], [0.05, 6.48, 31.13], [0.03, 4.42, 30.86], [2.07, 3.88, 29.79], [3.1, 5.67, 29.54], [1.01, 6.18, 29.28], [4.06, 4.33, 28.21], [1.99, 4.88, 27.93], [3.01, 6.69, 27.66], [0.9, 6.04, 26.67], [0.95, 4.04, 26.31], [3.02, 4.64, 26.15]], "largest_force_eV_per_A": 0.067}, "notes_on_the_results": {"warnings": ["Alone, the slab of PdP₂O₆ has states deep in its gap, as a face that isn't fully reconstructed does. Its bare levels, the dipole and the work may therefore be far from a real surface's, and so may the line-up where the crystals hardly bond.", "The Fermi level has reached r²SCAN's own valence band, whose carriers hold it back, so the barriers are less sure. The edges are read just behind the relaxed atoms.", "The joined cell has rearranged, moving an atom of Pd in PdP₂O₆ by 2.3 Å, and another search could end elsewhere.", "The crystals have begun to react or mix, and the values include that. These atoms have lost at least half of their shortest bonds to their own crystal, and are bonded to the other: 1 Pd of PdP₂O₆ (from O to B)."]}, "run_times": ["structure search with the learned potential PET-MAD and D3 (174 atoms): 561 s on 16 vCPUs (AMD EPYC).", "r²SCAN+rVV10 potentials and edges of a bulk crystal in our DFT code (18 atoms): 9 s on 16 vCPUs (AMD EPYC).", "HSE06 band edges of a bulk crystal in our DFT code (18 atoms): 20 s on 16 vCPUs (Intel Xeon).", "r²SCAN+rVV10 relaxation of a slab in our DFT code, 4 runs (84 to 174 atoms): 100 to 3,940 s each on 16 vCPUs (AMD EPYC).", "r²SCAN+rVV10 single point of a slab in our DFT code (174 atoms): 535 s on 60 vCPUs (AMD EPYC).", "r²SCAN+rVV10 single point of a slab in our DFT code, 2 runs (84 to 90 atoms): 68 to 287 s each on 16 vCPUs (AMD EPYC)."]}